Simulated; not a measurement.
{"property": "how strain changes a point defect's energies", "host": "α-Al2O3", "formula": "Al2O3", "defect": "Cr on a site of Al", "symbol": "Cr_Al", "method": "Plane-wave PAW DFT, in a supercell of 190 sites with one k-point away from Γ, Gaussian smearing of 0.01 eV and no symmetry, at 0 K and without vibrations, dispersion or spin–orbit coupling. Each charge starts from its own lowest site, structure and spin, which a search of many sites, rebonded shapes and random moves had found in r²SCAN and HSE06, without strain. HSE06 relaxed the atoms to 0.005 eV/Å without strain, and to 0.01 at each strain of the series. DD-r²SCAN and r²SCAN each moved the atoms again, without strain. Each method has its own lattice and elastic constants, and its cutoff's middle is 510 eV in HSE06, 570 eV in DD-r²SCAN and 570 eV in r²SCAN. DD-r²SCAN is a dielectric-dependent global hybrid on r²SCAN, whose 32.2% of exact exchange is the inverse of r²SCAN's optical permittivity. G₀W₀ gives only the slope of the host's gap, on r²SCAN's orbitals and lattice and among 4×4×4 k-points. Each relaxed cell was searched for lower electronic states, with an open shell's net spin held. A strained one starts from the unstrained structure and magnetic order, so another form may come lower under strain. Dipoles come from the stress less the perfect supercell's, averaged over the defect's own symmetry. Charged formation energies have Kumagai and Oba's correction, with r²SCAN's static permittivity and its slope in the strain. Their dipoles take the band edge's own slope, in place of the program's estimated offset.", "known_error": "Against measurements, and as a share of their mean size, HSE06 missed the volumes of 12 dopants in Si, Ge, GaAs and diamond by 20% on average, the pressure shifts of 16 levels in Si, Ge, GaAs and InP by 19%, and the traceless dipoles of 6 defects in Si and diamond by 26%, with every clear sign right. Most of those levels' shifts are largely the band's own. No other host was checked, and so no oxide or nitride.", "definitions": "Strain and stress are positive in tension. The conventional cell's a lies along x and its b in the plane of x and y, and tensors are listed as xx, yy, zz, yz, xz and xy. The elastic dipole is minus the formation energy's slope in the strain, with the atoms' chemical potentials fixed. The relaxation volume is that energy's slope in the pressure, where 1 Å³ is 6.24 meV/GPa. It's the crystal's change of volume at a fixed number of sites. An atom's listed neighbours are only its nearest, and may leave out bonds that are over about a tenth longer. A charged defect's values depend on where its electrons go, and have the Fermi level tied to the valence band's top unless they name the conduction band. Where a strain splits either edge, dipoles and slopes take its mean, while the series takes the highest valence state and the lowest conduction one. Under biaxial strain the crystal is a film on the named plane with a free face, and under uniaxial stress a bar along the named direction with free sides, both by linear elasticity. Slopes are for the printed orientation under each equivalent plane or direction. The series takes at each sign the one that lowers the energy most, as if the defect could turn. Each charge is oriented and turned by itself, so the difference of two charges' printed slopes needn't be a level's. The values hold only for the printed form and its copies under the host's symmetry. Any form on an unlike site or along an unlike bond wasn't strained, though it can lie close in energy and have slopes of the other sign.", "notes": ["By the search it can also take the charge -2 and +2, at which it wasn't strained.", "All the methods share a supercell and k-point that needn't have the host's symmetry. Where an unpaired electron has nearly equal orbitals to choose from, that can pick one or turn the dipole."], "host_crystal": {"space_group": "R-3c", "a_b_c_Å": {"HSE06": [4.753, 4.753, 12.98], "DD-r²SCAN": [4.719, 4.719, 12.89], "r²SCAN": [4.759, 4.759, 12.996]}, "volume_per_atom_Å3": {"HSE06": 8.46, "DD-r²SCAN": 8.29, "r²SCAN": 8.5}, "bulk_modulus_GPa": {"HSE06": 258, "DD-r²SCAN": 277, "r²SCAN": 255}, "elastic_constants_in_HSE06_GPa": {"C11": 500, "C12": 166, "C13": 121, "C14": 21, "C24": -21, "C33": 503, "C44": 150, "C56": 21, "C66": 167}, "band_gap_eV": {"HSE06": 8.17, "DD-r²SCAN": 10.51, "r²SCAN": 7.15}, "gap_under_pressure_meV_per_GPa": {"HSE06": 51.3, "DD-r²SCAN": 50.2, "r²SCAN": 49.6, "G₀W₀": 56.8}, "dipole_to_add_per_unit_charge_for_the_conduction_band_in_HSE06_eV": [17.6, 17.6, 5.3, 0.0, 0.0, 0.0]}, "states": [{"charge": 1, "net_spin_μB": 2, "structure_in_HSE06": {"point_group_within_0.04_Å": "3", "in_words": "One Cr has 6 O at 1.85 to 1.96 Å, and lies on a site of Al, which in the perfect crystal has 6 neighbours at a mean 1.91 Å. The largest moments, in μB, are 1.86 on Cr.", "nearest_atoms_Å": ["Cr 0.00 0.00 0.00", "O -0.74 1.46 0.86", "O -0.89 -1.37 0.86", "O 1.63 -0.09 0.86", "O 0.74 -1.25 -1.31", "O -1.46 -0.01 -1.31", "O 0.72 1.27 -1.31"]}, "Bader_charges_and_volumes_in_HSE06": "Cr +2.17 e and 6.5 Å³; the perfect host's Al +2.59 e and 3.1 Å³; the perfect host's O -1.72 e and 12.0 Å³", "elastic_dipole_eV": {"HSE06": [0.2, 0.2, 8.1, 0.0, 0.0, 0.0], "DD-r²SCAN": [0.4, 0.4, 8.4, 0.0, 0.0, 0.0], "r²SCAN": [0.7, 0.7, 8.6, 0.0, 0.0, 0.0]}, "relaxation_volume_Å3": {"HSE06": 1.9, "DD-r²SCAN": 1.9, "r²SCAN": 2.2}, "relaxation_volume_with_the_Fermi_level_at_the_conduction_band_Å3": {"HSE06": 10.1, "DD-r²SCAN": 9.9, "r²SCAN": 10.2}, "slopes_of_the_formation_energy": {"meV_per_%_of_biaxial_strain": {"(0 0 1)": {"HSE06": 35, "DD-r²SCAN": 32, "r²SCAN": 26}}, "meV_per_%_of_strain_under_uniaxial_stress": {"[1 0 0], [0 1 0], [1 1 0]": {"HSE06": 12, "DD-r²SCAN": 11, "r²SCAN": 9}}}}, {"charge": 0, "net_spin_μB": 3, "structure_in_HSE06": {"point_group_within_0.04_Å": "3", "in_words": "One Cr has 6 O at 1.94 to 1.98 Å, 1 Al at 2.64 Å and 3 Al at 2.79 to 2.80 Å, and lies on a site of Al, which in the perfect crystal has 6 neighbours at a mean 1.91 Å. The largest moments, in μB, are 2.71 on Cr.", "nearest_atoms_Å": ["Cr 0.00 0.00 0.00", "O -0.76 1.54 0.90", "O 1.71 -0.12 0.90", "O -0.96 -1.43 0.90", "O 0.75 -1.28 -1.32", "O -1.48 -0.01 -1.32", "O 0.73 1.29 -1.32", "Al 0.00 0.00 -2.64", "Al 0.00 2.76 -0.44", "Al 2.39 -1.38 -0.44", "Al -2.39 -1.38 -0.44"]}, "Bader_charges_and_volumes_in_HSE06": "Cr +1.90 e and 7.3 Å³", "elastic_dipole_eV": {"HSE06": [5.2, 5.2, 4.7, 0.0, 0.0, 0.0], "DD-r²SCAN": [5.9, 5.9, 5.3, 0.0, 0.0, 0.0], "r²SCAN": [5.3, 5.3, 4.7, 0.0, 0.0, 0.0]}, "relaxation_volume_Å3": {"HSE06": 3.1, "DD-r²SCAN": 3.3, "r²SCAN": 3.2}, "slopes_of_the_formation_energy": {"meV_per_%_of_biaxial_strain": {"(0 0 1)": {"HSE06": -82, "DD-r²SCAN": -92, "r²SCAN": -83}}, "meV_per_%_of_strain_under_uniaxial_stress": {"[1 0 0], [0 1 0], [1 1 0]": {"HSE06": -29, "DD-r²SCAN": -33, "r²SCAN": -29}}}}, {"charge": -1, "net_spin_μB": 4, "structure_in_HSE06": {"point_group_within_0.04_Å": "1", "in_words": "One Cr has 6 O at 1.97 to 2.23 Å and 4 Al at 2.68 to 2.79 Å, and lies on a site of Al, which in the perfect crystal has 6 neighbours at a mean 1.91 Å. The largest moments, in μB, are 3.50 on Cr.", "nearest_atoms_Å": ["Cr 0.00 0.00 0.00", "O 1.80 -0.12 0.81", "O -0.78 1.63 0.80", "O -1.07 -1.57 0.81", "O -1.50 -0.01 -1.45", "O 0.78 -1.28 -1.46", "O 0.75 1.39 -1.57", "Al 0.01 0.03 -2.68", "Al 0.01 2.73 -0.58", "Al 2.38 -1.35 -0.56", "Al -2.37 -1.37 -0.55"]}, "Bader_charges_and_volumes_in_HSE06": "Cr +1.48 e and 8.7 Å³", "elastic_dipole_eV": {"HSE06": [15.8, 16.5, 5.8, -1.9, -1.4, 2.0], "DD-r²SCAN": [15.8, 19.1, 6.5, -0.1, -1.9, 0.9], "r²SCAN": [14.1, 17.7, 5.3, -0.1, -2.0, 0.9]}, "relaxation_volume_Å3": {"HSE06": 7.8, "DD-r²SCAN": 7.8, "r²SCAN": 7.6}, "relaxation_volume_with_the_Fermi_level_at_the_conduction_band_Å3": {"HSE06": -0.5, "DD-r²SCAN": -0.2, "r²SCAN": -0.3}, "slopes_of_the_formation_energy": {"meV_per_%_of_biaxial_strain": {"(0 0 1)": {"HSE06": -295, "DD-r²SCAN": -317, "r²SCAN": -293}}, "meV_per_%_of_strain_under_uniaxial_stress": {"[1 0 0]": {"HSE06": -102, "DD-r²SCAN": -90, "r²SCAN": -80}, "[0 1 0]": {"HSE06": -79, "DD-r²SCAN": -110, "r²SCAN": -101}, "[1 1 0]": {"HSE06": -129, "DD-r²SCAN": -136, "r²SCAN": -128}}}}], "levels": [{"transition": "(+1/0)", "above_the_valence_band_eV": {"HSE06": 1.5, "DD-r²SCAN": 2.01, "r²SCAN": 1.09}, "growth_of_its_distance_from_the_valence_band_meV_per_GPa": {"HSE06": 8, "DD-r²SCAN": 9, "r²SCAN": 6}, "growth_of_its_distance_from_the_conduction_band_meV_per_GPa": {"HSE06": 44, "DD-r²SCAN": 41, "r²SCAN": 44}}, {"transition": "(0/-1)", "above_the_valence_band_eV": {"HSE06": 5.97, "DD-r²SCAN": 7.05, "r²SCAN": 5.51}, "growth_of_its_distance_from_the_valence_band_meV_per_GPa": {"HSE06": 29, "DD-r²SCAN": 28, "r²SCAN": 28}, "growth_of_its_distance_from_the_conduction_band_meV_per_GPa": {"HSE06": 22, "DD-r²SCAN": 22, "r²SCAN": 22}}], "agreement_of_the_methods": "Each of the defect's volumes and slopes has 3 methods. Of the 16 that aren't close to zero, they agree on every sign, and their range is a median 10% of the largest size. They agree on the order of the charges' volumes.", "series_in_HSE06": {"hydrostatic_pressure": {"volume_change_%": [-1.5, 0.0, 1.5], "pressure_GPa": [3.99, 0.0, -3.74], "band_gap_eV": [8.369, 8.17, 7.973], "charge_+1": {"change_in_formation_energy_meV": [47, 0, -44], "the_same_at_the_conduction_band_meV": [246, 0, -241], "mean_distance_from_Cr_to_its_6_nearest_O_Å": [1.894, 1.901, 1.909]}, "charge_0": {"change_in_formation_energy_meV": [77, 0, -74], "mean_distance_from_Cr_to_its_6_nearest_O_Å": [1.952, 1.96, 1.969]}, "charge_-1": {"change_in_formation_energy_meV": [188, 0, -185], "mean_distance_from_Cr_to_its_5_nearest_O_Å": [2.029, 2.039, 2.05]}, "(+1/0)_above_the_valence_band_eV": [1.533, 1.503, 1.474], "(0/-1)_above_the_valence_band_eV": [6.08, 5.968, 5.857]}, "biaxial_strain_on_(0 0 1)": {"strain_%": [-2.0, -1.0, 0.0, 1.0, 2.0], "stress_GPa": [-13.01, -6.29, 0.0, 5.88, 11.37], "volume_change_per_unit_strain": 1.52, "band_gap_eV": [8.594, 8.408, 8.17, 7.843, 7.519], "rise_of_the_valence_top_beyond_its_mean_slope_meV": [222, 88, 0, -2, -6], "charge_+1": {"change_in_formation_energy_meV": [152, 53, 0, 34, 64], "the_same_at_the_conduction_band_meV": [576, 291, 0, -293, -587], "mean_distance_from_Cr_to_its_6_nearest_O_Å": [1.886, 1.894, 1.901, 1.909, 1.917]}, "charge_0": {"change_in_formation_energy_meV": [163, 82, 0, -82, -163], "mean_distance_from_Cr_to_its_6_nearest_O_Å": [1.942, 1.951, 1.96, 1.97, 1.98]}, "charge_-1": {"change_in_formation_energy_meV": [362, 206, 0, -294, -586], "mean_distance_from_Cr_to_its_5_nearest_O_Å": [2.015, 2.027, 2.039, 2.052, 2.065]}, "(+1/0)_above_the_valence_band_eV": [1.514, 1.532, 1.503, 1.388, 1.276], "(0/-1)_above_the_valence_band_eV": [6.168, 6.093, 5.968, 5.755, 5.545]}, "uniaxial_stress_along_[1 0 0]_unless_another_is_named": {"strain_%": [-1.0, 0.0, 1.0], "stress_GPa": [-4.3, 0.0, 4.23], "volume_change_per_unit_strain": 0.53, "band_gap_eV": [8.242, 8.17, 8.053], "rise_of_the_valence_top_beyond_its_mean_slope_meV": [40, 0, 0], "charge_+1": {"change_in_formation_energy_meV": [24, 0, 4], "the_same_at_the_conduction_band_meV": [96, 0, -113], "mean_distance_from_Cr_to_its_6_nearest_O_Å": [1.899, 1.901, 1.904]}, "charge_0": {"change_in_formation_energy_meV": [29, 0, -28], "mean_distance_from_Cr_to_its_6_nearest_O_Å": [1.957, 1.96, 1.964]}, "charge_-1": {"direction": ["[0 1 0]", null, "[1 1 0]"], "change_in_formation_energy_meV": [36, 0, -131], "mean_distance_from_Cr_to_its_5_nearest_O_Å": [2.034, 2.039, 2.043]}, "(+1/0)_above_the_valence_band_eV": [1.508, 1.503, 1.471], "(0/-1)_above_the_valence_band_eV": [5.975, 5.968, 5.865]}}, "run_times": ["HSE06 relaxation and search for lower states of the perfect supercell, in the DFT code (190 atoms): 35 s on one H200.", "HSE06 relaxation and search for lower states, in the DFT code, 3 runs (190 atoms): 43 to 70 s each on one H100.", "HSE06 relaxations and searches for lower states under strain of the perfect supercell, in the DFT code (190 atoms): 43 s on one H100.", "HSE06 relaxations and searches for lower states under strain of the perfect supercell, in the DFT code, 4 runs (190 atoms): 38 to 74 s each on one H200.", "HSE06 relaxations and searches for lower states under strain, in the DFT code, 3 runs (190 atoms): 152 to 349 s each on one H100.", "DD-r²SCAN relaxation and search for lower states of the perfect supercell, in the DFT code (190 atoms): 36 s on one H200.", "DD-r²SCAN relaxation and search for lower states, in the DFT code, 3 runs (190 atoms): 49 to 70 s each on one H100.", "r²SCAN relaxation and search for lower states of the perfect supercell, in the DFT code (190 atoms): 118 s on 8 vCPUs (AMD EPYC).", "r²SCAN relaxation and search for lower states, in the DFT code, 3 runs (190 atoms): 304 to 1,099 s each on 8 vCPUs (AMD EPYC, Intel Xeon)."]}